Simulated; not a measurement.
{"formula": "LiIn(CO3)2", "space_group": "R-3", "property": "band gap", "method": {"name": "HSE06, without phonons or spin–orbit coupling, but for the values that name the coupling", "program": "dft", "known_error": "In our tests on crystals other than halides to which it gave 4 to 6 eV, HSE06 missed 14 measured band gaps by 0.4 eV on average, nearly always too narrow, and 28 edges of absorption by as much, either way."}, "notes": ["Coordinates of k are in the reciprocal axes of the conventional cell."], "values": {"band_gap_eV": 5.41, "gap_type": "indirect", "valence_top_at": "zone-boundary point k = (0, 0.5, 1)", "conduction_bottom_at": "zone-boundary point k = (0, 0, 1.5)", "least_direct_gap_eV": 6.24, "least_direct_gap_at": "Γ", "band_gap_with_spin_orbit_eV": 5.41}, "structure": {"cell": {"a": 4.738, "c": 15.308}, "sites": [["Li", "3a", 0, 0, 0], ["In", "3b", 0, 0, 0.5], ["C", "6c", 0, 0, 0.2487], ["O", "18f", 0.0072, 0.2747, 0.7511]], "relaxed_in": "r²SCAN", "starting_structure": "a guess, made by putting other elements into another crystal's structure, and relaxing or resizing it with learned potentials"}, "ground_state": {"method": "r²SCAN", "program": "dft", "energy_above_hull_meV_per_atom": 0, "band_gap_eV": 4.18, "magnetic_order": "none"}, "notes_on_the_results": {"notes": ["Spin–orbit coupling doesn't change the gap in r²SCAN on this structure, and so is taken not to change HSE06's."]}, "run_times": {"this_property": ["HSE06 single point with band energies (10 atoms, 4×4×4 k-mesh, bands at 2 k-points): 12 s on 16 vCPUs (Intel Xeon).", "r²SCAN+SOC single point with band energies (10 atoms, 100 k-points, with a search for the band edges over many further k-points): 7 s on 16 vCPUs (Intel Xeon).", "Together these used 5.1 vCPU-minutes.", "Of these, the runs added for a study of the band edges with spin–orbit coupling (methods run: r²SCAN+SOC) used 1.9 vCPU-minutes.", "A calculation may also rest on runs that weren't added for it."]}}